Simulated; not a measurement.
{"material": "I-42d CdGeAs₂(100) on Pmc2₁ InGaN₂(100) [wurtzite (11-20)]", "family": "junctions of semiconductors and insulators", "design": {"substrate": "InGaN2", "film": "CdGeAs2", "fit": 1}, "method": "One abrupt interface between two stoichiometric slabs in vacuum, at 0 K, with the film strained to the substrate. Indices are on the axes of each space group's standard setting. Each crystal was relaxed beforehand in r²SCAN+rVV10 in VASP. The learned potential PET-MAD ranked its faces and endings, and with D3 chose the arrangement, and but for magnetic metals and some other magnets set the film's thinning and inner displacements and each slab's far face, which DFT holds as they are. r²SCAN+rVV10 in our DFT code (PAW, 480 eV, dipole correction) relaxed up to 6 Å on each side of the interface, and the same atoms of each slab alone, for up to three pairs of endings. The values are those of the pair with the highest work of separation less the cost of its two cuts, which is the potential's less what the bare slabs gain in DFT. Band edges are those of the unstrained bulk crystals in HSE06, plus any spin–orbit shift from r²SCAN in VASP, lined up by the atoms' potentials in each slab's middle, and followed to the interface along any field there.", "check_against_measurements": {"summary": "The valence offsets were compared with published measurements on 103 pairs, whatever face was measured, and the conduction offsets on 40, many of them derived from measured gaps. They were 0.91 and 0.93 eV off (root mean square). Half of the valence offsets were within 0.38 eV, but 19 missed by over 1 eV, and the worst by 3.9 eV. Sorted afterwards, those with a face that is said to be made neutral by a partly filled plane, or with a warning of a field, did no better than predicting no change, and those with a gap of over 6 eV were about 1.2 eV off. The work and the dipole are unchecked. About a fifth of the library was added after this comparison: most of its magnets, ordered alloys and semimetals, every crystal of over 24 atoms, and those with Pr, Nd or a noble gas.", "properties": {"valence offset": {"bar": "missed, with a mean error in a change of 0.92 eV, against a bar of 0.35 and 1.76 for predicting no change", "least_change_taken_as_resolved": "0.95 eV"}, "conduction offset": {"bar": "missed, with a mean error in a change of 0.70 eV, against a bar of 0.35 and 1.42 for predicting no change", "least_change_taken_as_resolved": "0.95 eV"}}}, "warnings": ["Under this face, InGaN₂'s ordered cell has planes with unlike shares of In and Ga, where a random alloy's are alike. So its bare levels and the values belong to this ordering and ending, and needn't be the alloy's.", "InGaN₂ is a small ordered cell, which stands for a crystal whose mixed atoms are usually disordered. Its gap and band edges may differ from a random one's by a few tenths of an eV.", "Nothing tests how far the two crystals would react in time, or whether this interface could be grown. Other faces, endings or oxygen contents can give very different values."], "caution": "Some of these results are doubtful; see the notes after them.", "substrate": {"formula": "InGaN2", "space_group": "Pmc2_1", "lattice_lengths_A": [3.341, 5.848, 5.45], "face": "(100)", "cells_in_the_ending": 1, "outer_planes_before_relaxing": "In₂N₂, Ga₂N₂ at 1.7 Å", "on_the_relaxed_bare_face": "each element's outermost atom lies at a depth of 0.0 Å for N, 0.1 Å for In and 1.6 Å for Ga", "hse06_gap_eV": 1.59, "r2scan_rvv10_gap_without_spin_orbit_coupling_eV": 0.82, "spin_orbit_coupling_included": true, "bare_ionisation_energy_eV": 5.53, "bare_electron_affinity_eV": 3.94}, "film": {"formula": "CdGeAs2", "space_group": "I-42d", "lattice_lengths_A": [5.96, 5.96, 11.266], "face": "(100)", "cells_in_the_ending": 1, "outer_planes_before_relaxing": "CdGe, As₃ at 1.4 Å, As at 1.7 Å, Cd₂Ge₂ at 3.0 Å (the cut goes through a plane of Cd₂Ge₂, and leaves it partly filled, with CdGe)", "on_the_relaxed_bare_face": "each element's outermost atom lies at a depth of 0.0 Å for Ge, 1.1 Å for Cd and 1.4 Å for As", "note": "The lattice lengths are the unstrained crystal's, and the bare levels the strained film's.", "hse06_gap_eV": 0.45, "r2scan_rvv10_gap_without_spin_orbit_coupling_eV": 0.15, "spin_orbit_coupling_included": true, "bare_ionisation_energy_eV": 4.52, "bare_electron_affinity_eV": 4.06}, "fit": "1 cell of CdGeAs₂(100) on 2 of InGaN₂(100), with [010] along [010], in 63.7 Å² and 176 atoms; the film is strained by −1.9% and −3.2% in the plane and +2.8% along its normal", "values": {"valence_offset_eV": 0.78, "conduction_offset_eV": -0.36, "work_of_separation_J_per_m2": 1.49, "shortest_distance_across_A": 1.86, "interface_dipole_eV": -0.23, "alignment": "straddling (type I), with the lower conduction edge in CdGeAs₂ and the higher valence edge in CdGeAs₂"}, "standard_errors": {}, "definitions": {"valence_offset_eV": "The film's valence edge less the substrate's.", "conduction_offset_eV": "The film's conduction edge less the substrate's.", "work_of_separation_J_per_m2": "The energy to part the interface into two relaxed slabs, with the film still strained.", "shortest_distance_across_A": "The shortest distance between an atom of the substrate and one of the film.", "interface_dipole_eV": "How far joining raises the film's levels against the substrate's, from where a common vacuum level puts them."}, "search": ["the learned potential PET-MAD, with D3's dispersion, relaxed 64 placings of 4 pairs of endings, and has a work of separation of 1.50 J/m² for this one", "InGaN₂ ends, before relaxing and in one cell of its face, in In₂N₂, Ga₂N₂ at 1.7 Å", "CdGeAs₂ ends, before relaxing and in one cell of its face, in CdGe, As₃ at 1.4 Å, As at 1.7 Å, Cd₂Ge₂ at 3.0 Å (the cut goes through a plane of Cd₂Ge₂, and leaves it partly filled, with CdGe)", "InGaN₂'s indices are on its ordered cell's axes, and its (100) is the (11-20) face of its parent wurtzite"], "other_endings": ["in the same DFT with CdGeAs₂ ending in As₂, Cd₂Ge₂ at 1.5 Å, As₃ at 2.9 Å (the cut goes through a plane of As₄, and leaves it partly filled, with As₂), which ranks 0.23 J/m² behind: valence offset +1.14 eV, conduction offset +0.00 eV, dipole +0.53 eV and work of separation 1.22 J/m², with a bare ionisation energy of 4.93 eV for CdGeAs₂ and As–N nearest across (its joined cell's furthest atom, of Cd, moved 1.03 Å; less sure, for next to no gap in the joined cell and the start of a reaction or of mixing)", "in the same DFT with InGaN₂ ending in Ga₂N₂, In₂N₂ at 1.7 Å, which ranks 0.34 J/m² behind: valence offset +1.32 eV, conduction offset +0.18 eV, dipole −0.87 eV and work of separation 1.15 J/m², with a bare ionisation energy of 6.71 eV for InGaN₂ and Ge–N nearest across (its joined cell's furthest atom, of Ge, moved 1.20 Å; less sure, for charge in r²SCAN's own bands and a rearranged bare slab)"], "bonding": "shortest distance across 1.86 Å (Ge–N, the film's atom first); contacts within 1.17 times their covalent radii and 0.7 Å of both atoms' shortest: Ge–N 1.6 per nm² at 1.86 Å, Cd–N 1.6 per nm² at 2.21 Å, As–In 6.3 per nm² at 2.64–2.87 Å", "structure": {"cell_A": [[0.0, 5.848, 0.0], [-10.899, 0.0, 0.0], [0.0, 0.0, 60.48]], "symbols": "Ga Ga N N In In N N Ga Ga N N In In N N Ga Ga N N In In N N Ga Ga N N In In N N Ga Ga N N In In N N Ga Ga N N In In N N Ga Ga N N In In N N Ga Ga N N In In N N Ga Ga N N In In N N Ga Ga N N In In N N Ga Ga N N In In N N Ga Ga N N In In N N Ga Ga N N In In N N Ga Ga N N In In N N Cd Ge As As As As Cd Cd Ge Ge As As As As Cd Cd Ge Ge As As As As Cd Cd Ge Ge As As As As Cd Cd Ge Ge As As As As Cd Cd Ge Ge As As As As Cd Cd Ge Ge As As As As Cd Cd Ge Ge As As As As Cd Ge", "substrate_atoms": 112, "positions_from_the_learned_potential_A": [[-2.63, 3.64, 6.88], [-5.36, 2.21, 6.88], [-0.83, 3.78, 6.55], [-3.56, 2.07, 6.56], [-5.47, 4.88, 8.19], [-2.74, 0.97, 8.19], [-3.3, 4.76, 8.3], [-0.58, 1.09, 8.3], [-2.71, 3.85, 9.97], [-5.44, 2.0, 9.97], [-0.77, 3.78, 9.92], [-3.49, 2.07, 9.92], [-5.45, 4.84, 11.6], [-2.72, 1.01, 11.6], [-3.28, 4.77, 11.6], [-0.55, 1.08, 11.6], [-2.72, 3.86, 13.27], [-5.44, 1.99, 13.27], [-0.77, 3.76, 13.27], [-3.5, 2.09, 13.27], [-5.45, 4.84, 14.94], [-2.72, 1.01, 14.94], [-3.28, 4.77, 14.94], [-0.55, 1.08, 14.94], [-2.72, 3.86, 16.61], [-5.44, 1.99, 16.61], [-0.77, 3.76, 16.61], [-3.5, 2.09, 16.61], [-5.45, 4.84, 18.29], [-2.72, 1.01, 18.29], [-3.28, 4.77, 18.29], [-0.55, 1.08, 18.29], [-2.72, 3.86, 19.96], [-5.44, 1.99, 19.96], [-0.77, 3.76, 19.96], [-3.5, 2.09, 19.96], [-5.45, 4.84, 21.63], [-2.72, 1.01, 21.63], [-3.28, 4.77, 21.63], [-0.55, 1.08, 21.63], [-2.72, 3.86, 23.3], [-5.44, 1.99, 23.3], [-0.77, 3.76, 23.3], [-3.5, 2.09, 23.3], [-5.45, 4.84, 24.98], [-2.75, 1.02, 24.99], [-3.28, 4.78, 24.92], [-0.57, 1.09, 24.99], [-2.76, 3.91, 26.62], [-5.46, 2.02, 26.6], [-0.8, 3.8, 26.68], [-3.5, 2.12, 26.68], [-5.46, 4.89, 28.33], [-2.81, 0.97, 28.34], [-3.37, 4.84, 28.14], [-0.62, 1.18, 28.36], [-8.08, 3.64, 6.88], [-10.81, 2.21, 6.88], [-6.28, 3.78, 6.55], [-9.01, 2.07, 6.56], [-0.02, 4.88, 8.19], [-8.19, 0.97, 8.19], [-8.75, 4.76, 8.3], [-6.03, 1.09, 8.3], [-8.16, 3.85, 9.97], [-10.89, 2.0, 9.97], [-6.22, 3.78, 9.92], [-8.94, 2.07, 9.92], [-10.9, 4.84, 11.6], [-8.17, 1.01, 11.6], [-8.73, 4.77, 11.6], [-6.0, 1.08, 11.6], [-8.17, 3.86, 13.27], [-10.89, 1.99, 13.27], [-6.22, 3.76, 13.27], [-8.95, 2.09, 13.27], [-10.9, 4.84, 14.94], [-8.17, 1.01, 14.94], [-8.73, 4.77, 14.94], [-6.0, 1.08, 14.94], [-8.17, 3.86, 16.61], [-10.89, 1.99, 16.61], [-6.22, 3.76, 16.61], [-8.95, 2.09, 16.61], [-10.9, 4.84, 18.29], [-8.17, 1.01, 18.29], [-8.73, 4.77, 18.29], [-6.0, 1.08, 18.29], [-8.17, 3.86, 19.96], [-10.89, 1.99, 19.96], [-6.22, 3.76, 19.96], [-8.95, 2.09, 19.96], [-10.9, 4.84, 21.63], [-8.17, 1.01, 21.63], [-8.73, 4.77, 21.63], [-6.0, 1.08, 21.63], [-8.17, 3.86, 23.3], [-10.89, 1.99, 23.3], [-6.22, 3.76, 23.3], [-8.95, 2.09, 23.3], [-0.0, 4.85, 24.96], [-8.18, 1.0, 24.98], [-8.74, 4.77, 24.92], [-6.01, 1.09, 24.95], [-8.19, 3.86, 26.6], [-10.89, 2.05, 26.6], [-6.25, 3.78, 26.66], [-8.97, 2.07, 26.67], [-10.82, 4.91, 28.28], [-8.13, 0.94, 28.31], [-8.78, 4.8, 28.13], [-6.02, 1.12, 28.23], [-2.28, 5.59, 52.71], [-6.56, 4.78, 53.93], [-8.39, 4.74, 52.38], [-6.63, 0.66, 52.16], [-0.67, 1.64, 52.44], [-3.96, 3.78, 52.12], [-7.8, 2.73, 50.75], [-10.53, 5.69, 50.8], [-2.23, 2.53, 50.79], [-5.0, 5.48, 50.64], [-3.59, 1.11, 49.37], [-0.86, 3.9, 49.25], [-6.32, 4.17, 49.13], [-9.04, 1.13, 49.03], [-2.23, 5.51, 47.68], [-4.91, 2.61, 47.68], [-7.64, 5.52, 47.66], [-10.39, 2.59, 47.66], [-9.02, 4.06, 46.33], [-6.27, 0.98, 46.14], [-0.86, 1.28, 46.14], [-3.57, 4.06, 45.94], [-7.68, 2.58, 44.61], [-10.36, 5.54, 44.61], [-2.19, 2.6, 44.6], [-4.94, 5.52, 44.6], [-3.57, 1.14, 43.26], [-0.82, 3.91, 43.08], [-6.31, 4.21, 43.08], [-9.02, 1.13, 42.88], [-2.23, 5.51, 41.55], [-4.91, 2.61, 41.55], [-7.64, 5.52, 41.53], [-10.39, 2.59, 41.53], [-9.02, 4.06, 40.2], [-6.27, 0.98, 40.01], [-0.86, 1.28, 40.01], [-3.57, 4.06, 39.81], [-7.68, 2.58, 38.48], [-10.36, 5.54, 38.48], [-2.19, 2.6, 38.47], [-4.94, 5.52, 38.47], [-3.57, 1.14, 37.13], [-0.82, 3.91, 36.95], [-6.31, 4.21, 36.95], [-9.02, 1.13, 36.75], [-2.23, 5.51, 35.42], [-4.91, 2.61, 35.42], [-7.64, 5.52, 35.4], [-10.39, 2.59, 35.4], [-9.06, 4.09, 34.06], [-6.24, 0.96, 33.87], [-0.81, 1.26, 33.86], [-3.59, 4.06, 33.76], [-7.7, 2.6, 32.41], [-10.56, 5.29, 32.23], [-2.26, 2.59, 32.45], [-4.98, 5.37, 32.32], [-3.36, 0.92, 31.1], [-1.35, 3.98, 30.62], [-6.6, 4.46, 30.79], [-9.04, 1.08, 30.78], [-5.4, 2.24, 30.03], [-0.02, 2.09, 29.87]], "relaxed_positions_A": [[-2.63, 3.64, 6.88], [-5.36, 2.21, 6.88], [-0.83, 3.78, 6.55], [-3.56, 2.07, 6.56], [-5.47, 4.88, 8.19], [-2.74, 0.97, 8.19], [-3.3, 4.76, 8.3], [-0.58, 1.09, 8.3], [-2.71, 3.85, 9.97], [-5.44, 2.0, 9.97], [-0.77, 3.78, 9.92], [-3.49, 2.07, 9.92], [-5.45, 4.84, 11.6], [-2.72, 1.01, 11.6], [-3.28, 4.77, 11.6], [-0.55, 1.08, 11.6], [-2.72, 3.86, 13.27], [-5.44, 1.99, 13.27], [-0.77, 3.76, 13.27], [-3.5, 2.09, 13.27], [-5.45, 4.84, 14.94], [-2.72, 1.01, 14.94], [-3.28, 4.77, 14.94], [-0.55, 1.08, 14.94], [-2.72, 3.86, 16.61], [-5.44, 1.99, 16.61], [-0.77, 3.76, 16.61], [-3.5, 2.09, 16.61], [-5.45, 4.84, 18.29], [-2.72, 1.01, 18.29], [-3.28, 4.77, 18.29], [-0.55, 1.08, 18.29], [-2.72, 3.86, 19.96], [-5.44, 1.99, 19.96], [-0.77, 3.76, 19.96], [-3.5, 2.09, 19.96], [-5.45, 4.84, 21.63], [-2.72, 1.01, 21.63], [-3.28, 4.77, 21.63], [-0.55, 1.08, 21.63], [-2.72, 3.86, 23.3], [-5.44, 1.99, 23.3], [-0.77, 3.76, 23.3], [-3.5, 2.09, 23.3], [-5.46, 4.84, 24.98], [-2.76, 1.02, 24.99], [-3.29, 4.78, 24.91], [-0.58, 1.1, 24.99], [-2.77, 3.91, 26.62], [-5.47, 2.02, 26.61], [-0.81, 3.81, 26.67], [-3.51, 2.12, 26.68], [-5.46, 4.88, 28.33], [-2.82, 0.98, 28.34], [-3.37, 4.85, 28.13], [-0.63, 1.19, 28.35], [-8.08, 3.64, 6.88], [-10.81, 2.21, 6.88], [-6.28, 3.78, 6.55], [-9.01, 2.07, 6.56], [-0.02, 4.88, 8.19], [-8.19, 0.97, 8.19], [-8.75, 4.76, 8.3], [-6.03, 1.09, 8.3], [-8.16, 3.85, 9.97], [-10.89, 2.0, 9.97], [-6.22, 3.78, 9.92], [-8.94, 2.07, 9.92], [-10.9, 4.84, 11.6], [-8.17, 1.01, 11.6], [-8.73, 4.77, 11.6], [-6.0, 1.08, 11.6], [-8.17, 3.86, 13.27], [-10.89, 1.99, 13.27], [-6.22, 3.76, 13.27], [-8.95, 2.09, 13.27], [-10.9, 4.84, 14.94], [-8.17, 1.01, 14.94], [-8.73, 4.77, 14.94], [-6.0, 1.08, 14.94], [-8.17, 3.86, 16.61], [-10.89, 1.99, 16.61], [-6.22, 3.76, 16.61], [-8.95, 2.09, 16.61], [-10.9, 4.84, 18.29], [-8.17, 1.01, 18.29], [-8.73, 4.77, 18.29], [-6.0, 1.08, 18.29], [-8.17, 3.86, 19.96], [-10.89, 1.99, 19.96], [-6.22, 3.76, 19.96], [-8.95, 2.09, 19.96], [-10.9, 4.84, 21.63], [-8.17, 1.01, 21.63], [-8.73, 4.77, 21.63], [-6.0, 1.08, 21.63], [-8.17, 3.86, 23.3], [-10.89, 1.99, 23.3], [-6.22, 3.76, 23.3], [-8.95, 2.09, 23.3], [-0.0, 4.85, 24.96], [-8.18, 1.0, 24.98], [-8.74, 4.77, 24.91], [-6.01, 1.09, 24.95], [-8.2, 3.86, 26.6], [-10.9, 2.05, 26.59], [-6.26, 3.79, 26.66], [-8.97, 2.07, 26.67], [-10.85, 4.93, 28.27], [-8.14, 0.94, 28.32], [-8.81, 4.8, 28.12], [-6.03, 1.11, 28.22], [-2.25, 5.6, 52.71], [-6.53, 4.79, 53.93], [-8.36, 4.75, 52.39], [-6.61, 0.67, 52.17], [-0.64, 1.66, 52.45], [-3.93, 3.8, 52.12], [-7.77, 2.74, 50.76], [-10.5, 5.71, 50.8], [-2.2, 2.54, 50.8], [-4.97, 5.49, 50.65], [-3.56, 1.13, 49.37], [-0.83, 3.91, 49.26], [-6.29, 4.18, 49.13], [-9.01, 1.14, 49.03], [-2.2, 5.52, 47.68], [-4.88, 2.62, 47.68], [-7.61, 5.54, 47.67], [-10.37, 2.61, 47.67], [-8.99, 4.07, 46.33], [-6.25, 1.0, 46.15], [-0.83, 1.3, 46.15], [-3.54, 4.07, 45.95], [-7.65, 2.6, 44.62], [-10.33, 5.55, 44.62], [-2.16, 2.61, 44.6], [-4.92, 5.53, 44.6], [-3.54, 1.15, 43.27], [-0.8, 3.92, 43.08], [-6.28, 4.22, 43.08], [-8.99, 1.15, 42.88], [-2.2, 5.52, 41.55], [-4.88, 2.62, 41.55], [-7.61, 5.54, 41.54], [-10.37, 2.61, 41.54], [-8.99, 4.07, 40.2], [-6.25, 1.0, 40.02], [-0.83, 1.3, 40.02], [-3.54, 4.07, 39.82], [-7.65, 2.6, 38.49], [-10.33, 5.55, 38.49], [-2.16, 2.61, 38.48], [-4.92, 5.53, 38.47], [-3.54, 1.15, 37.14], [-0.8, 3.92, 36.95], [-6.28, 4.22, 36.95], [-8.99, 1.15, 36.75], [-2.2, 5.52, 35.42], [-4.88, 2.62, 35.43], [-7.61, 5.54, 35.41], [-10.37, 2.61, 35.41], [-9.03, 4.1, 34.07], [-6.21, 0.96, 33.87], [-0.77, 1.26, 33.86], [-3.57, 4.08, 33.77], [-7.66, 2.62, 32.43], [-10.54, 5.26, 32.22], [-2.25, 2.59, 32.49], [-4.96, 5.38, 32.31], [-3.34, 0.95, 31.1], [-1.33, 3.96, 30.6], [-6.58, 4.47, 30.79], [-9.03, 1.12, 30.8], [-5.41, 2.24, 30.03], [-0.03, 2.07, 29.87]], "largest_force_eV_per_A": 0.048}, "notes_on_the_results": {"known_limit": "Our DFT code often warns that a k-mesh, which is shifted off Γ, lacks the crystal's symmetry. For 107 bulk crystals with that warning, the HSE06 gaps were within 0.1 eV of VASP's. Its effect on the slabs is untested. ", "warnings": ["CdGeAs₂'s bare levels, and so the dipole, are those of its partly filled plane, and may be far from a real surface's. So may the line-up, where the crystals hardly bond.", "Alone, the slab of CdGeAs₂ has rearranged, moving an atom of Ge by 1.5 Å. Its bare levels are that slab's, and the work is measured against it."]}, "run_times": ["structure search with the learned potential PET-MAD and D3 (176 atoms): 773 s on 16 vCPUs (AMD EPYC).", "r²SCAN+rVV10 potentials and edges of a bulk crystal in our DFT code, 2 runs (8 atoms): 4 to 8 s each on 16 vCPUs (AMD EPYC).", "HSE06 band edges of a bulk crystal in our DFT code, 2 runs (8 atoms): 21 to 22 s each on 16 vCPUs (AMD EPYC).", "r²SCAN+rVV10 relaxation of a slab in our DFT code, 7 runs (64 to 176 atoms): 91 to 2,384 s each on 16 vCPUs (AMD EPYC, Intel Xeon).", "r²SCAN+rVV10 single point of a slab in our DFT code, 7 runs (64 to 176 atoms): 42 to 362 s each on 16 vCPUs (AMD EPYC, Intel Xeon)."]}